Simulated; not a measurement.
{"formula": "Zr2MnZn", "space_group": "P4/mmm", "property": "magnetocrystalline anisotropy and orbital moments", "method": {"name": "r²SCAN with spin–orbit coupling, in the projected form, by second variation, summed by tetrahedra", "program": "dft", "known_error": "On 20 ferromagnetic metals in our tests, given their measured structures and orders, it had the measured easy direction for 16 and the anisotropy constant within a factor of two for 10, but another order can reverse its sign. r²SCAN has no unique form for spins that can tilt. On 60 random magnets with small cells, in the DFT code but with smearing, older PAW data and coarser k-meshes, the spin–orbit part in its multicollinear form, which we trust less, differed from the projected form's by a median of 21%, and had the other sign for 6. In the projected form, second variation came within 10% of self-consistent runs for 56 of the 58 of those that had both."}, "notes": ["The anisotropy is for 0 K, and includes the dipolar energy. We haven't tested the orbital moments against measurements.", "The remaining notes are on the crystal's structure and ground state.", "r²SCAN can give a metal moments that are too large, or that the real one lacks, and can choose the wrong order."], "caution": "The crystal's structure or ground state is in some doubt; see the notes after the results.", "values": {"anisotropy_constant_MJ_per_m3": -0.28, "anisotropy_energy_meV_per_magnetic_atom": -0.13, "easy_plane_at_right_angles_to": "c", "direction_is_clear_of_the_k_point_error": true, "orbital_moments_μB": {"spins along c": {"Zr": -0.019, "Mn": -0.004}, "spins along a": {"Zr": -0.014, "Mn": 0.002}}}, "structure": {"cell": {"a": 3.273, "c": 6.95}, "sites": [["Zr", "2g", 0, 0, 0.2483], ["Mn", "1c", 0.5, 0.5, 0], ["Zn", "1d", 0.5, 0.5, 0.5]], "relaxed_in": "r²SCAN", "starting_structure": "a guess, made by putting other elements into a known structure and scaling its cell"}, "ground_state": {"method": "r²SCAN", "program": "dft", "energy_above_hull_meV_per_atom": 72, "magnetic_order": "antiferromagnetic"}, "notes_on_the_results": {"notes": ["In the calculated order, spins are parallel out to 6.55 Å, and opposed in all of the Mn–Mn pairs at 6.95 Å and in none at 7.32 Å. The real crystal's pattern can be another.", "Spin–orbit coupling is added to the collinear state by second variation. In r²SCAN the spin moments within atomic spheres are Zr ±0.42, Mn ±3.46 μB. The magnetic atoms are taken to be those of Mn.", "The spins lie in the plane at right angles to c. Along c they cost 0.131 meV per magnetic atom more, so K = −0.282 MJ/m³, to within about 0.010 from the k-points and how they are summed.", "In meV per magnetic atom, the energy along a less that along c is made of −0.046 from spin–orbit coupling in second variation with smearing, −0.004 from removing the smearing and −0.081 from the dipolar fields between the atoms (without a sample's shape). Half the change in each element's spin–orbit energy is Zr +0.009, Mn −0.082, Zn +0.024. That splits what two elements cause together equally between them, and would add up to the first part if second order were exact.", "Orbital moments are means over a site's atoms, projected on orthogonalised (Löwdin) atomic orbitals, in second variation, and positive where parallel to the atom's spin.", "The dipolar part is summed over the spin density of the run without spin–orbit coupling. It leaves out each atom's field on itself, taking an atom to be all the points that lie nearest to it. With touching spheres as the atoms, it would be −0.079 meV per magnetic atom, in place of −0.081.", "In its projected form, r²SCAN sees the spin density only along the direction that is being tested, so a tilt of the spins away from that direction has no exchange field.", "The finest k-mesh has 2,904 points. The directions' energies are summed on it by tetrahedra, which have no smearing but converge more slowly with the k-mesh. The density, the spin and orbital moments and the elements' shares have a Gaussian smearing of 0.1 eV. The PAW data and the cutoff, of 528 eV, are the defaults of the DFT code.", "The remaining notes are on the crystal's structure and ground state.", "Against the structure on which the magnetic orders were first compared, the lowest one's relaxation strains the crystal by up to 2.7%."]}, "run_times": {"this_property": ["r²SCAN single point (8 atoms, 363 k-points, spin-polarised): 13 s on 4 vCPUs (Intel Xeon).", "NumPy and SciPy, dipolar sum over the spin density: 3 s on 4 vCPUs (Intel Xeon).", "r²SCAN single point with force-theorem magnetic anisotropy, continued from the converged state (8 atoms, 363 k-points, 2,904-point k-mesh for the non-self-consistent bands, spin-polarised): 2.1 min on 4 vCPUs (Intel Xeon).", "Together these used 9.5 vCPU-minutes."]}}